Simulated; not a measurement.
{"property": "nucleation of a metal on a surface: a small cluster, flat against heaped", "metal": "Mn", "atoms": 4, "substrate": "Al(111)", "series": ["Mn clusters on Al(111), by the number of atoms", "Clusters of 4 atoms on Al(111), by the metal", "Clusters of 4 Mn atoms, by the substrate"], "slab": "The slab was cut from the bulk crystal, and its lowest 32 atoms are held. Its cell has 64 atoms.", "method": "Plane-wave PAW DFT, with a dipole correction, a 3×3 k-mesh and 0.15 eV of Gaussian smearing, from which the energies are extrapolated to none. r²SCAN+rVV10 (cutoff 510 eV) chose the structures. RPBE (420 eV) and PBEsol (420 eV) relaxed those again wherever they give a value, with no wider search. Each of these has its own lattice constant. In the DFT code each final energy had a search for lower electronic states with collinear spins, which doesn't try every magnetic order. There is no spin–orbit, zero-point or thermal term, and no vibrations were calculated. The free atom is in each method's lowest state, which needn't be the real atom's.", "search": "The learned potentials PET-MAD-S v1.6.0 and PET-OMat-S v1.0.0 (with D3) relaxed 200 random, grown and altered starts, and any that split or came within 4.3 Å of its periodic image was dropped. r²SCAN+rVV10 at 450 eV on a 2×2 k-mesh shifted off Γ began to relax 15 of their low structures, and went on with 8, of which 2 had the full settings. A potential also chose some of the relaxations' steps, but every structure here ends on DFT's own forces (at most 0.06 eV/Å, or 0.08 in the other relaxed methods).", "definitions": "A cluster is heaped if an atom sits on top of others, or stands over 1.2 Å above one and clearly further from the slab, so an upright one counts. Any other is called flat, and can be tilted, puckered or even three-dimensional. Either may be a saddle. One under which a bond of the slab has parted counts apart, as reacted. Reactions, alloying and defects weren't searched for. But for their difference, the energies are of the lower of flat and heaped, and a positive binding is a gain.", "known_errors": "This method missed our own marks against measurements. In r²SCAN+rVV10, dimers' binding on metals had a median error of 47% (0.09 eV; always guessing the measured median gives 34%), too strong in 6 of 14, with the right sign in 10 of 11 changes over 0.1 eV. Lone atoms' binding, nearly all on metals, had a median error of 26% (0.53 eV; always guessing the measured median gives 15%), too strong in 21 of 26, with the right sign in 48 of 62 changes over 0.1 eV. Whether the flat cluster of six is the lower gave the observed wetting in 50 of 59 pairs, and wrongly said 'wets' in 9 and 'does not wet' in 0, while guessing that metals alone are wetted gets 50. No nitride, silica or passivated face was among these. A search of twice the effort from another seed, on 25 random pairs of this sort, ended over 0.1 eV lower for 8 of 129 structures and as much higher for 1 (by at most 1.2 eV, or 11% of that one's binding against free atoms). It found 6 forms that the first hadn't, and missed 3. With a denser mesh (and a metal one layer thicker) or a wider sheet, the binding per atom of 12 clusters of four against free atoms moved by at most 0.09 eV (2%). Heaped less flat moved by at most 0.11 eV (10% of its mean size), but for one case whose new search missed the lowest heap, by 2.0 eV.", "doubts": ["Some of these results are doubtful; see the notes after them."], "energies_eV": {"heaped less flat, for the whole cluster (positive if flat is lower)": {"r²SCAN+rVV10": 0.88, "RPBE": 0.58, "PBEsol": 0.39}, "binding per atom, against lone adatoms": {"r²SCAN+rVV10": 0.49, "RPBE": 0.51, "PBEsol": 0.68}, "binding of the last atom, against a lone adatom": {"r²SCAN+rVV10": 0.67, "RPBE": 0.6, "PBEsol": 0.74}, "binding per atom, against free atoms": {"r²SCAN+rVV10": 2.63, "RPBE": 2.35, "PBEsol": 3.19}, "binding against two clusters, of 2 and 2 atoms": {"r²SCAN+rVV10": 1.06, "RPBE": 0.99, "PBEsol": 1.22}}, "agreement_on_the_sign": {"heaped less flat, for the whole cluster (positive if flat is lower)": "all 3 methods agree", "binding per atom, against lone adatoms": "all 3 methods agree"}, "structures_in_r²SCAN+rVV10": {"surface_cell_ang": [[11.28, 0.0], [5.64, 9.77]], "flat": {"shape": "planar", "raised_atoms": 0, "distances_between_neighbours_ang": [2.68, 2.69, 2.7, 2.73, 2.73], "each_atom's_nearest_in_the_slab_ang": ["Al 2.64, Al 2.65, Al 2.66", "Al 2.65, Al 2.65, Al 2.70", "Al 2.65, Al 2.65, Al 2.70", "Al 2.62, Al 2.62, Al 2.65"], "heights_over_the_clean_slab's_highest_atom_but_H_ang": [2.01, 2.03, 2.03, 2.0], "largest_move_of_a_slab_atom_but_H_ang": 0.18, "atoms'_Hirshfeld_moments_muB": [4.4, -4.2, -4.2, -4.4], "moment_of_the_cell_muB": -8.7, "work_function_eV": 3.89, "binding_within_the_cluster_lifted_off_and_frozen_eV": 3.35, "binding_of_that_frozen_cluster_to_the_slab_eV": 7.15, "distance_to_its_periodic_image_ang": 7.6, "atoms_from_its_middle_ang": ["Mn -2.02 -1.17 -0.01", "Mn 0.67 -1.17 0.01", "Mn -0.69 1.16 0.01", "Mn 2.04 1.18 -0.02"], "nearest_slab_atoms_ang": ["Al 0.68 2.13 -2.05", "Al 2.18 -0.47 -2.05", "Al -2.13 -2.92 -1.99", "Al -3.59 -0.38 -1.98", "Al 0.70 -2.93 -1.98", "Al -2.18 2.08 -1.98", "Al 3.55 2.05 -2.01", "Al -0.71 -0.41 -2.19"]}, "heaped": {"shape": "three-dimensional", "raised_atoms": 1, "distances_between_neighbours_ang": [2.53, 2.55, 2.58, 2.58, 2.75, 3.06], "each_atom's_nearest_in_the_slab_ang": ["Al 4.01", "Al 2.51, Al 2.62, Al 2.82, Al 2.82", "Al 2.50, Al 2.59, Al 2.75, Al 2.86", "Al 2.59, Al 2.75, Al 2.96"], "heights_over_the_clean_slab's_highest_atom_but_H_ang": [4.01, 1.89, 1.86, 2.06], "largest_move_of_a_slab_atom_but_H_ang": 0.48, "atoms'_Hirshfeld_moments_muB": [4.8, -4.0, -3.9, 4.4], "moment_of_the_cell_muB": 1.3, "work_function_eV": 3.68, "binding_within_the_cluster_lifted_off_and_frozen_eV": 3.86, "binding_of_that_frozen_cluster_to_the_slab_eV": 5.77, "distance_to_its_periodic_image_ang": 9.0, "atoms_from_its_middle_ang": ["Mn 0.38 0.56 1.55", "Mn -0.92 1.15 -0.56", "Mn 1.42 -0.29 -0.60", "Mn -0.89 -1.42 -0.40"], "nearest_slab_atoms_ang": ["Al 2.91 -0.09 -2.59", "Al -1.55 2.48 -2.60", "Al -1.59 -2.71 -2.53", "Al -0.10 -0.14 -2.69", "Al 1.28 -2.52 -2.21", "Al 1.27 2.19 -2.00", "Al -2.83 -0.11 -2.20"]}}, "lone_adatom": {"binding_against_the_free_atom_eV": {"r²SCAN+rVV10": 2.14, "RPBE": 1.85, "PBEsol": 2.51}, "in_r²SCAN+rVV10": {"each_atom's_nearest_in_the_slab_ang": ["Al 2.62, Al 2.62, Al 2.64"], "heights_over_the_clean_slab's_highest_atom_but_H_ang": [2.0], "largest_move_of_a_slab_atom_but_H_ang": 0.07, "atoms'_Hirshfeld_moments_muB": [4.7], "moment_of_the_cell_muB": 4.8, "work_function_eV": 3.95}}, "free_atom's_unpaired_electrons": {"r²SCAN+rVV10": 5.0, "RPBE": 5.0, "PBEsol": 5.0}, "clean_slab_in_r²SCAN+rVV10": {"work_function_eV": 4.14}, "other_runs": "Those of the lone adatom, the clean slab and the other references are in this pair's record of two atoms, and each smaller cluster's in its own.", "notes_on_the_results": {"doubts": ["With 2 Mn a reacted structure lies lower in r²SCAN+rVV10, so the intact ones that the energies use are only metastable."]}, "run_times": ["search for a cluster's structures on the learned potential PET-MAD-S v1.6.0 (68 atoms): 407 s on 8 vCPUs (Intel Xeon).", "search for a cluster's structures on the learned potential PET-OMat-S v1.0.0 (68 atoms): 199 s on 8 vCPUs (Intel Xeon).", "r²SCAN+rVV10 points of a first look at a cluster (first steps chosen on PET-MAD-S v1.6.0, corrected to them), in the DFT code, 6 runs (68 atoms): 133 to 310 s each on 8 vCPUs (AMD EPYC, AMD EPYC 9755, Intel Xeon).", "r²SCAN+rVV10 points of a first look at a cluster (first steps chosen on PET-OMat-S v1.0.0, corrected to them), in the DFT code, 9 runs (68 atoms): 120 to 299 s each on 8 vCPUs (AMD EPYC, AMD EPYC 9755, Intel Xeon).", "r²SCAN+rVV10 points that relax a cluster (first steps chosen on PET-OMat-S v1.0.0, corrected to them), in the DFT code, 6 runs (68 atoms): 118 to 317 s each on 8 vCPUs (AMD EPYC, Intel Xeon).", "r²SCAN+rVV10 points that relax a cluster, with the search for lower states (first steps chosen on PET-OMat-S v1.0.0, corrected to them), in the DFT code, 2 runs (68 atoms): 504 to 1,447 s each on 16 vCPUs (AMD EPYC, Intel Xeon).", "RPBE points that relax a cluster, with the search for lower states (first steps chosen on PET-OMat-S v1.0.0, corrected to them), in the DFT code, 2 runs (68 atoms): 208 to 1,169 s each on 16 vCPUs (AMD EPYC, Intel Xeon).", "PBEsol points that relax a cluster, with the search for lower states (first steps chosen on PET-OMat-S v1.0.0, corrected to them), in the DFT code, 2 runs (68 atoms): 263 to 615 s each on 16 vCPUs (AMD EPYC, Intel Xeon).", "r²SCAN+rVV10 single points of a cluster lifted off its slab, with the search for lower states, in the DFT code, 2 runs (4 atoms): 144 to 210 s each on 8 vCPUs (Intel Xeon)."]}